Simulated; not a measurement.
{"formula": "SrPdGeN", "space_group": "P4/nmm", "property": "Bader charges", "method": {"name": "r²SCAN, with Bader's analysis of the density", "program": "our DFT code", "known_error": "In our tests on over 100 crystals, our DFT code's and VASP's mean charges of an element differed by 0.01 e in the median, and by about 0.3 e at most, in perchlorates, where our DFT code's match a calculation with all the electrons."}, "notes": ["A Bader charge is not an oxidation state: in a salt it's usually smaller, and in an alloy it also counts how the atoms share the space.", "Our own script averages the atoms' charges, and gives any maximum of the density on a bond between two like atoms of a non-metal or metalloid to those atoms.", "Electrons between the atoms, as in an electride, count as an atom's unless the density has a maximum there."], "values": {"mean_charges_e": {"Sr": 1.49, "Pd": -0.43, "Ge": 0.65, "N": -1.71}, "mean_basin_volumes_Å3": {"Sr": 18.0, "Pd": 19.4, "Ge": 15.5, "N": 18.8}}, "structure": {"origin_choice": 2, "cell": {"a": 3.956, "c": 9.17}, "sites": [["Sr", "2c", 0.25, 0.25, 0.3615], ["Pd", "2a", 0.75, 0.25, 0], ["Ge", "2c", 0.25, 0.25, 0.8322], ["N", "2c", 0.25, 0.25, 0.6363]], "relaxed_in": "r²SCAN", "starting_structure": "a guess, made by putting other elements into another crystal's structure, and relaxing or resizing it with learned potentials"}, "ground_state": {"method": "r²SCAN", "program": "our DFT code", "energy_above_hull_meV_per_atom": 0, "magnetic_order": "none"}, "run_times": {"this_property": ["Our DFT code, r²SCAN single point with Bader charges (8 atoms, 600 k-points): 27 s on 4 vCPUs (AMD EPYC)."]}}